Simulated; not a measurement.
{"formula": "Tl2B2S5", "space_group": "Cmcm", "property": "orbital make-up of the electronic states", "method": {"name": "r²SCAN+rVV10, with Löwdin's projections of the states", "program": "our DFT code", "known_error": "In our tests on 61 crystals, our DFT code and VASP agreed within 0.05 eV on a centre and 1 point on a share nine times in ten, but another choice of orbitals often changes a share by 10 to 60% of itself, and typically moves a centre by 0.1 eV, or by 0.3 for an early metal's d and 0.7 for a metal's p."}, "notes": ["Our DFT code projects the states on free atoms' orbitals, made orthogonal by Löwdin's method, and our own script averages over energy, so counts and shares are approximate.", "A shell's centre is the mean energy of the middle 80% of its filled states, over all its element's atoms, and its marks are the means around their 10% and 90% points. Its count includes its share of the bonds, so a formally empty shell has one too.", "Energies are from the valence-band top, and states are counted down to −17 eV. A shell may have gaps between its marks, so its centre is a mean and needn't be a level. Weight in a distant band can pull a mark far out, and the centre too.", "The shares of the highest filled and the lowest empty state are means over any states that are degenerate with them. Those within 0.3 eV can differ, since a flatter band nearby can outweigh that state.", "The rest of the states lies in shells that aren't named, such as most elements' outer s, or in no orbital, as between the atoms.", "These states are calculated without spin–orbit coupling, which would split Tl 6p.", "The remaining notes are on the crystal's structure and ground state.", "The gap in r²SCAN+rVV10 is typically 20 to 30% too narrow, by our tests.", "With spin–orbit coupling a gap in r²SCAN+rVV10 is usually too narrow, so it needn't be nearer the real one than the gap without."], "structure": {"cell": {"a": 14.751, "b": 7.614, "c": 7.568}, "sites": [["Tl", "8e", 0.1588, 0, 0], ["B", "8g", 0.0966, 0.4033, 0.25], ["S", "4c", 0, 0.2539, 0.25], ["S", "8g", 0.0708, 0.6364, 0.25], ["S", "8g", 0.2094, 0.3213, 0.25]], "relaxed_in": "r²SCAN+rVV10", "starting_structure": "a guess, made by putting other elements into another crystal's structure, and relaxing or resizing it with learned potentials"}, "values": {"filled_shells": {"Tl 6s": {"electrons_per_atom": 1.9, "centre_eV": -3.88, "lower_mark_eV": -5.9, "upper_mark_eV": -0.6}, "Tl 6p": {"electrons_per_atom": 0.9, "centre_eV": null, "lower_mark_eV": null, "upper_mark_eV": -0.5}, "B 2p": {"electrons_per_atom": 2.3, "centre_eV": null, "lower_mark_eV": null, "upper_mark_eV": -2.1}, "S 3p": {"electrons_per_atom": 4.3, "centre_eV": -3.07, "lower_mark_eV": -6.9, "upper_mark_eV": -0.5}}, "shares_within_0.3_eV_of_the_valence_band_top_percent": {"S 3p": 72, "Tl 6s": 16, "Tl 6p": 8, "B 2p": 1, "the rest": 2}, "shares_within_0.3_eV_of_the_conduction_band_bottom_percent": {"S 3p": 40, "Tl 6p": 33, "B 2p": 8, "Tl 6s": 1, "the rest": 19}, "shares_of_the_highest_filled_state_percent": {"S 3p": 79, "Tl 6s": 17, "Tl 6p": 2, "the rest": 1}, "shares_of_the_lowest_empty_state_percent": {"Tl 6p": 36, "S 3p": 36, "B 2p": 7, "the rest": 22}}, "ground_state": {"method": "r²SCAN+rVV10", "program": "our DFT code", "energy_above_hull_meV_per_atom": 8, "magnetic_order": "none"}, "notes_on_the_results": {"notes": ["Part of Tl 6p lies far down, among the s bands, which pull its lower mark down to −12.9 eV, and can pull its centre too, which comes out at −3.85 eV, so neither is given as a value.", "Part of B 2p lies far down, among the s bands, which pull its lower mark down to −13.6 eV, and can pull its centre too, which comes out at −6.34 eV, so neither is given as a value."]}, "run_times": {"this_property": ["Our DFT code, r²SCAN+rVV10 single point with density of states (18 atoms, 4×4×4 k-mesh, 8×8×8 k-mesh for the density of states): 21 s on 16 vCPUs (AMD EPYC)."]}}